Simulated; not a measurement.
{"material": "I4/mmm TiAl₃(101) on P4₂/mnm MnF₂(101)", "family": "metals on semiconductors and insulators", "design": {"substrate": "MnF2", "film": "TiAl3", "fit": 1}, "method": "One abrupt interface between two stoichiometric slabs in vacuum, at 0 K, with the film strained to the substrate. Indices are on the axes of each space group's standard setting. Each crystal was relaxed beforehand in r²SCAN+rVV10 in VASP. The learned potential PET-MAD ranked its faces and endings, and with D3 chose the arrangement, and but for magnetic metals and some other magnets set the film's thinning and inner displacements and each slab's far face, which DFT holds as they are. r²SCAN+rVV10 in our DFT code (PAW, 480 eV, dipole correction) relaxed up to 6 Å on each side of the interface, and the same atoms of each slab alone, for up to three pairs of endings. The values are those of the pair with the highest work of separation less the cost of its two cuts, which is the potential's less what the bare slabs gain in DFT. Band edges are those of the unstrained bulk crystals in HSE06, plus any spin–orbit shift from r²SCAN in VASP, lined up by the atoms' potentials in each slab's middle, and followed to the interface along any field there.", "check_against_measurements": {"summary": "The barriers were compared with published measurements on 249 pairs, whatever face was measured and with a pair's two barriers related by its measured gap, and were 0.45 eV off for electrons and 0.53 for holes (root mean square), with the largest misses on wide gaps. Their differences between two substrates under one metal beat predicting none, though for electrons only narrowly without the gaps of over 5 eV, but those between two metals on one substrate didn't: they were 0.44 eV off against 0.38, though 70% of those measured at 0.2 eV or more had the right sign. The works were compared with those of 62 pairs, mostly from liquid drops on ceramics or glass and then raised by 28% (the median by which the solid metals' calculated surface energies exceed their liquids' measured surface tensions), and were 0.76 J/m² too high on average, most of all on nitrides, SiC and diamond, and their differences were worse than predicting none (1.04 against 0.54 J/m²). The dipole is unchecked. Where two metals' barriers were calculated to differ by 0.65 eV or more, the measured difference was typically a third of that, so a ranking of metals is the calculation's, and may not hold in real contacts. The 25 electron barriers that were calculated at 0.6 eV or less, with 1.5 eV or more for holes, were 0.5 eV too low on average. About a fifth of the library was added after this comparison: most of its magnets, ordered alloys and semimetals, every crystal of over 24 atoms, and those with Pr, Nd or a noble gas. Eleven electron barriers with those metals, seven of them Cr's, were then 0.77 eV off, or 0.43 without Cr on BN, which was 2.2 eV too low. Three more were stopped unfinished.", "properties": {"electron barrier": {"bar": "missed, with an error in a change of substrate of 0.63 eV, against a bar of 0.40 and 1.31 for predicting no change", "least_change_taken_as_resolved": "0.65 eV"}, "hole barrier": {"bar": "missed, with an error in a change of substrate of 0.80 eV, against a bar of 0.40 and 1.71 for predicting no change", "least_change_taken_as_resolved": "0.8 eV"}}, "failed": {"a barrier's change between two metals on one substrate": "an error of 0.44 eV, against a bar of 0.40 and 0.38 for predicting no change", "work of separation": "an error in a change of 1.04 J/m², against a bar of 0.45 and 0.54 for predicting no change"}}, "known_limit": "Against measurements of liquid metals on crystals with a gap, this method's works of separation did worse than predicting no change. They are those of ideal, clean faces, and can be many times the measured ones, above all on diamond, SiC and nitrides.", "warnings": ["HSE06 can miss a magnet's gap by over 1 eV. It makes those of iron(III)'s and chromium(III)'s oxides too wide, and those of manganese(II)'s compounds too narrow.", "Nothing tests how far the two crystals would react in time, or whether this interface could be grown. Other faces, endings or oxygen contents can give very different values."], "substrate": {"formula": "MnF2", "space_group": "P4_2/mnm", "lattice_lengths_A": [4.835, 4.835, 3.29], "face": "(101)", "cells_in_the_ending": 1, "outer_planes_before_relaxing": "F₂, Mn₂ at 0.8 Å, F₂ at 1.7 Å, F₂ at 2.7 Å", "on_the_relaxed_bare_face": "each element's outermost atom lies at a depth of 0.0 Å for F and 0.8 Å for Mn", "space_group_note": "The group is that without the spins. The cell was relaxed in a magnetic order of lower symmetry.", "hse06_gap_eV": 4.82, "r2scan_rvv10_gap_without_spin_orbit_coupling_eV": 2.88, "spin_orbit_coupling_included": false, "bare_ionisation_energy_eV": 7.04, "bare_electron_affinity_eV": 2.23}, "film": {"formula": "TiAl3", "space_group": "I4/mmm", "lattice_lengths_A": [3.816, 3.816, 8.548], "face": "(101)", "cells_in_the_ending": 1, "outer_planes_before_relaxing": "Al, Ti at 0.9 Å, Al at 1.7 Å, Al at 2.6 Å", "on_the_relaxed_bare_face": "each element's outermost atom lies at a depth of 0.0 Å for Al and 0.8 Å for Ti", "note": "The lattice lengths are the unstrained crystal's, and the bare levels the strained film's.", "bare_work_function_eV": 4.43}, "fit": "3 cells of TiAl₃(101) on 2 of MnF₂(101), with [13-1] along [1-1-1], in 56.6 Å² and 132 atoms; the film is strained by +3.3% and +2.2% in the plane and −1.2% along its normal", "values": {"electron_barrier_eV": 1.99, "hole_barrier_eV": 2.83, "work_of_separation_J_per_m2": 1.16, "shortest_distance_across_A": 2.12, "interface_dipole_eV": 0.21}, "standard_errors": {}, "definitions": {"electron_barrier_eV": "The substrate's conduction edge less the Fermi level.", "hole_barrier_eV": "The Fermi level less the substrate's valence edge.", "work_of_separation_J_per_m2": "The energy to part the interface into two relaxed slabs, with the film still strained.", "shortest_distance_across_A": "The shortest distance between an atom of the substrate and one of the film.", "interface_dipole_eV": "How far joining raises the film's levels against the substrate's, from where a common vacuum level puts them."}, "search": ["the learned potential PET-MAD, with D3's dispersion, relaxed 32 placings of 2 pairs of endings, and has a work of separation of 1.55 J/m² for this one", "MnF₂ ends, before relaxing and in one cell of its face, in F₂, Mn₂ at 0.8 Å, F₂ at 1.7 Å, F₂ at 2.7 Å", "TiAl₃ ends, before relaxing and in one cell of its face, in Al, Ti at 0.9 Å, Al at 1.7 Å, Al at 2.6 Å", "the potential has no spin, and was given Zn in place of Mn", "in the search, magnetic MnF₂ kept its bulk's structure throughout"], "other_endings": ["in the same DFT with TiAl₃ ending in Al, Al at 0.9 Å, Ti at 1.7 Å, Al at 2.6 Å, which ranks 0.44 J/m² behind: electron barrier 1.98 eV, hole barrier 2.83 eV, dipole −0.04 eV and work of separation 0.72 J/m², with a bare work function of 4.17 eV for TiAl₃ and Al–F nearest across (its joined cell's furthest atom, of F, moved 0.67 Å)"], "bonding": "shortest distance across 2.12 Å (Ti–F, the film's atom first); contacts within 1.17 times their covalent radii and 0.7 Å of both atoms' shortest: Ti–F 5.3 per nm² at 2.12–2.13 Å, Al–Mn 7.1 per nm² at 2.67–3.03 Å", "magnetism": ["bulk MnF₂ is antiferromagnetic, with 4.6 µB on Mn, which came lowest from 7 collinear starts in VASP's r²SCAN before it was relaxed, by 15 meV for each magnetic atom; longer and non-collinear orders weren't tried, and the real crystal's may differ", "in our DFT code's spheres, which differ from VASP's, its magnetic atoms nearest the interface have 3.9 to 4.2 µB on Mn, against 4.1 µB on Mn at the bare face; inside the slab they have 4.2 µB on Mn", "MnF₂'s cells are counted as magnetic ones, and its slab's moments needn't cancel", "with spins started as in the bulk, the joined cell has 1.7 µB, and its parts 0.0"], "moments_of_the_structures_atoms_bohr_magnetons": [0.0, -0.0, 4.17, -4.17, -0.03, 0.03, -0.03, 0.03, 4.2, -4.2, -0.03, 0.03, -0.03, 0.03, 4.2, -4.2, -0.03, 0.03, -0.03, 0.03, 4.2, -4.2, -0.03, 0.03, -0.03, 0.03, 4.2, -4.2, -0.03, 0.03, -0.03, 0.03, 4.2, -4.19, -0.03, 0.02, -0.03, 0.02, 3.9, -4.03, 0.01, 0.0, 0.0, -0.0, 4.17, -4.17, -0.03, 0.03, -0.03, 0.03, 4.2, -4.2, -0.03, 0.03, -0.03, 0.03, 4.2, -4.2, -0.03, 0.03, -0.03, 0.03, 4.2, -4.2, -0.03, 0.03, -0.03, 0.03, 4.2, -4.2, -0.03, 0.03, -0.03, 0.03, 4.2, -4.22, -0.03, 0.03, -0.02, 0.02, 4.15, -4.05, -0.0, 0.01, 0.0, -0.0, 0.01, 0.0, -0.0, 0.0, 0.0, 0.0, 0.0, -0.0, -0.07, 0.0, -0.01, -0.02, 0.51, 0.0, -0.0, -0.0, 0.03, 0.0, -0.0, 0.0, -0.01, -0.0, 0.0, -0.0, -0.12, 0.0, -0.0, -0.03, 0.58, -0.07, -0.0, -0.0, 0.01, 0.0, -0.0, 0.0, -0.02, -0.0, 0.0, -0.0, -0.09, 0.01, -0.01, -0.03, 0.35, 0.0], "structure": {"cell_A": [[4.835, 5.848, 0.0], [-4.835, 5.848, 0.0], [0.0, 0.0, 44.8]], "symbols": "F F Mn Mn F F F F Mn Mn F F F F Mn Mn F F F F Mn Mn F F F F Mn Mn F F F F Mn Mn F F F F Mn Mn F F F F Mn Mn F F F F Mn Mn F F F F Mn Mn F F F F Mn Mn F F F F Mn Mn F F F F Mn Mn F F F F Mn Mn F F Al Al Ti Al Al Al Ti Al Al Al Ti Al Al Al Ti Al Al Al Ti Al Al Al Ti Al Al Al Ti Al Al Al Ti Al Al Al Ti Al Al Al Ti Al Al Al Ti Al Al Al Ti Al", "substrate_atoms": 84, "positions_from_the_learned_potential_A": [[1.47, 4.04, 6.51], [-3.89, 6.96, 6.51], [-0.0, 11.1, 7.34], [-2.42, 8.18, 7.34], [-1.47, 6.47, 8.17], [-0.95, 9.39, 8.17], [1.47, 2.19, 9.23], [0.95, 5.11, 9.23], [-0.0, 9.25, 10.06], [-2.42, 6.33, 10.06], [3.37, 4.62, 10.89], [-0.95, 7.54, 10.89], [-3.37, 6.19, 11.95], [0.95, 3.26, 11.95], [-0.0, 7.4, 12.78], [2.42, 4.48, 12.78], [-1.47, 8.62, 13.61], [3.89, 5.69, 13.61], [1.47, 4.34, 14.67], [0.95, 1.41, 14.67], [0.0, 11.4, 15.5], [-2.42, 8.48, 15.5], [-1.47, 6.77, 16.33], [-0.95, 9.69, 16.33], [1.47, 2.49, 17.39], [0.95, 5.41, 17.39], [0.0, 9.55, 18.22], [-2.42, 6.62, 18.22], [3.37, 4.92, 19.05], [-0.95, 7.84, 19.05], [-3.37, 6.48, 20.11], [0.95, 3.56, 20.11], [0.0, 7.7, 20.94], [2.42, 4.77, 20.94], [-1.47, 8.91, 21.77], [-0.95, 5.99, 21.77], [1.47, 4.63, 22.83], [0.95, 1.71, 22.83], [0.0, 0.0, 23.66], [2.42, 2.92, 23.66], [-1.47, 7.06, 24.49], [-0.95, 9.99, 24.49], [1.47, 9.89, 6.51], [0.95, 6.96, 6.51], [-0.0, 5.25, 7.34], [2.42, 8.18, 7.34], [3.37, 6.47, 8.17], [-0.95, 3.55, 8.17], [1.47, 8.04, 9.23], [-3.89, 5.11, 9.23], [-0.0, 3.4, 10.06], [2.42, 6.33, 10.06], [-1.47, 4.62, 10.89], [-0.95, 1.69, 10.89], [1.47, 6.19, 11.95], [0.95, 9.11, 11.95], [0.0, 1.55, 12.78], [-2.42, 4.48, 12.78], [-1.47, 2.77, 13.61], [-0.95, 5.69, 13.61], [-3.37, 4.34, 14.67], [0.95, 7.26, 14.67], [0.0, 5.55, 15.5], [2.42, 8.48, 15.5], [3.37, 6.77, 16.33], [-0.95, 3.84, 16.33], [1.47, 8.33, 17.39], [-3.89, 5.41, 17.39], [-0.0, 3.7, 18.22], [2.42, 6.62, 18.22], [-1.47, 4.92, 19.05], [-0.95, 1.99, 19.05], [1.47, 6.48, 20.11], [0.95, 9.41, 20.11], [-0.0, 1.85, 20.94], [-2.42, 4.77, 20.94], [-1.47, 3.07, 21.77], [3.89, 5.99, 21.77], [-3.37, 4.63, 22.83], [0.95, 7.56, 22.83], [0.0, 5.85, 23.66], [2.42, 8.77, 23.66], [3.37, 7.06, 24.49], [-0.95, 4.14, 24.49], [2.19, 6.0, 38.29], [0.52, 4.05, 37.56], [-1.4, 6.0, 36.76], [1.37, 6.0, 35.8], [-0.64, 4.05, 34.99], [2.2, 4.05, 34.15], [0.16, 6.0, 33.3], [2.98, 6.0, 32.43], [0.97, 4.05, 31.58], [-1.07, 5.99, 30.75], [1.73, 5.99, 29.87], [-0.3, 4.06, 29.01], [2.55, 4.07, 28.18], [0.47, 6.0, 27.23], [-1.6, 7.97, 26.38], [1.29, 4.0, 25.79], [-2.64, 7.95, 38.29], [-4.32, 6.0, 37.56], [-1.4, 2.1, 36.76], [1.37, 2.1, 35.8], [4.2, 6.0, 34.99], [-2.64, 6.0, 34.15], [0.16, 2.1, 33.3], [-1.86, 7.95, 32.43], [-3.87, 6.0, 31.58], [-1.07, 2.11, 30.74], [1.74, 2.11, 29.87], [4.54, 6.02, 29.01], [-2.25, 6.0, 28.2], [0.44, 2.1, 27.34], [-1.62, 4.0, 26.46], [-3.56, 5.92, 25.87], [-2.64, 4.05, 38.29], [0.52, 7.95, 37.56], [-1.4, 9.9, 36.76], [1.37, 9.9, 35.8], [-0.64, 7.95, 34.99], [2.2, 7.95, 34.15], [0.16, 9.9, 33.3], [-1.86, 4.05, 32.43], [0.97, 7.95, 31.58], [-1.06, 9.89, 30.73], [-3.09, 4.04, 29.89], [-0.31, 7.91, 29.01], [2.54, 7.91, 28.19], [0.43, 9.9, 27.44], [3.33, 6.03, 26.29], [1.21, 8.09, 25.83]], "relaxed_positions_A": [[1.47, 4.04, 6.51], [-3.89, 6.96, 6.51], [0.0, 11.1, 7.34], [-2.42, 8.18, 7.34], [-1.47, 6.47, 8.17], [-0.95, 9.39, 8.17], [1.47, 2.19, 9.23], [0.95, 5.11, 9.23], [0.0, 9.25, 10.06], [-2.42, 6.33, 10.06], [3.37, 4.62, 10.89], [-0.95, 7.54, 10.89], [-3.37, 6.19, 11.95], [0.95, 3.26, 11.95], [0.0, 7.4, 12.78], [2.42, 4.48, 12.78], [-1.47, 8.62, 13.61], [3.89, 5.69, 13.61], [1.47, 4.34, 14.67], [0.95, 1.41, 14.67], [0.0, 11.4, 15.5], [-2.42, 8.48, 15.5], [-1.47, 6.77, 16.33], [-0.95, 9.69, 16.33], [1.47, 2.49, 17.39], [0.95, 5.41, 17.39], [0.0, 9.55, 18.22], [-2.42, 6.62, 18.22], [3.37, 4.92, 19.05], [-0.95, 7.84, 19.05], [-3.33, 6.47, 20.14], [0.96, 3.55, 20.08], [-0.06, 7.69, 20.96], [2.4, 4.81, 20.92], [-1.53, 8.93, 21.77], [-1.03, 6.04, 21.95], [1.29, 4.66, 22.69], [1.0, 1.68, 22.84], [0.08, -0.06, 23.55], [2.31, 3.07, 23.67], [-1.32, 7.43, 24.58], [-1.04, 10.16, 24.28], [1.47, 9.89, 6.51], [0.95, 6.96, 6.51], [0.0, 5.25, 7.34], [2.42, 8.18, 7.34], [3.37, 6.47, 8.17], [-0.95, 3.55, 8.17], [1.47, 8.04, 9.23], [-3.89, 5.11, 9.23], [0.0, 3.4, 10.06], [2.42, 6.33, 10.06], [-1.47, 4.62, 10.89], [-0.95, 1.69, 10.89], [1.47, 6.19, 11.95], [0.95, 9.11, 11.95], [0.0, 1.55, 12.78], [-2.42, 4.48, 12.78], [-1.47, 2.77, 13.61], [-0.95, 5.69, 13.61], [-3.37, 4.34, 14.67], [0.95, 7.26, 14.67], [0.0, 5.55, 15.5], [2.42, 8.48, 15.5], [3.37, 6.77, 16.33], [-0.95, 3.84, 16.33], [1.47, 8.33, 17.39], [-3.89, 5.41, 17.39], [0.0, 3.7, 18.22], [2.42, 6.62, 18.22], [-1.47, 4.92, 19.05], [-0.95, 1.99, 19.05], [1.41, 6.48, 20.09], [0.97, 9.38, 20.12], [0.04, 1.86, 20.93], [-2.36, 4.74, 20.96], [-1.4, 3.05, 21.87], [3.89, 6.02, 21.71], [-3.4, 4.5, 22.76], [1.01, 7.5, 22.77], [0.06, 5.92, 23.83], [2.4, 8.69, 23.72], [3.35, 6.89, 24.42], [-1.25, 4.35, 24.55], [1.88, 6.04, 38.53], [0.21, 4.09, 37.8], [-1.72, 6.04, 37.0], [1.06, 6.04, 36.04], [-0.95, 4.09, 35.23], [1.89, 4.09, 34.39], [-0.15, 6.04, 33.54], [2.66, 6.04, 32.67], [0.66, 4.09, 31.82], [-1.37, 6.04, 30.97], [1.46, 6.03, 30.09], [-0.55, 4.09, 29.23], [2.33, 4.11, 28.35], [0.25, 6.03, 27.48], [-1.82, 7.94, 26.58], [1.09, 4.04, 25.97], [-2.95, 7.99, 38.53], [-4.63, 6.04, 37.8], [-1.72, 2.14, 37.0], [1.06, 2.14, 36.04], [3.89, 6.04, 35.23], [-2.95, 6.04, 34.39], [-0.15, 2.14, 33.54], [-2.17, 7.99, 32.67], [-4.18, 6.04, 31.82], [-1.38, 2.14, 30.97], [1.47, 2.14, 30.08], [4.28, 6.05, 29.22], [-2.5, 6.03, 28.39], [0.21, 2.15, 27.51], [-1.84, 4.09, 26.58], [-3.78, 6.03, 26.03], [-2.95, 4.09, 38.53], [0.21, 7.99, 37.8], [-1.72, 9.94, 37.0], [1.06, 9.94, 36.04], [-0.95, 7.99, 35.23], [1.89, 7.99, 34.39], [-0.15, 9.94, 33.54], [-2.17, 4.09, 32.67], [0.66, 7.99, 31.82], [-1.37, 9.93, 30.96], [-3.37, 4.09, 30.09], [-0.55, 7.98, 29.22], [2.34, 7.97, 28.38], [0.19, 9.95, 27.56], [3.03, 6.09, 26.36], [1.04, 8.08, 26.03]], "largest_force_eV_per_A": 0.076}, "run_times": ["structure search with the learned potential PET-MAD and D3 (132 atoms): 162 s on 16 vCPUs (Intel Xeon).", "r²SCAN+rVV10 potentials and edges of a bulk crystal in our DFT code (6 atoms): 6 s on 16 vCPUs (AMD EPYC).", "HSE06 band edges of a bulk crystal in our DFT code (6 atoms): 20 s on 16 vCPUs (Intel Xeon).", "r²SCAN+rVV10 relaxation of a slab in our DFT code, 5 runs (48 to 132 atoms): 32 to 1,358 s each on 16 vCPUs (AMD EPYC, Intel Xeon).", "r²SCAN+rVV10 single point of a slab in our DFT code, 4 runs (48 to 132 atoms): 32 to 607 s each on 16 vCPUs (Intel Xeon).", "r²SCAN+rVV10 relaxation of a slab in our DFT code, 2 runs (132 atoms): 3,837 to 4,489 s each on 16 vCPUs (Intel Xeon).", "r²SCAN+rVV10 single point of a slab in our DFT code (132 atoms): 1,530 s on 60 vCPUs (Intel Xeon)."]}